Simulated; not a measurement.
{"formula": "LaCoAsN", "space_group": "P4/nmm", "property": "magnetocrystalline anisotropy and orbital moments", "method": {"name": "r²SCAN with spin–orbit coupling, in the projected form, by second variation, summed by tetrahedra", "program": "dft", "known_error": "On 20 ferromagnetic metals in our tests, given their measured structures and orders, it had the measured easy direction for 16 and the anisotropy constant within a factor of two for 10, but another order can reverse its sign. r²SCAN has no unique form for spins that can tilt. On 60 random magnets with small cells, in the DFT code but with smearing, older PAW data and coarser k-meshes, the spin–orbit part in its multicollinear form, which we trust less, differed from the projected form's by a median of 21%, and had the other sign for 6. In the projected form, second variation came within 10% of self-consistent runs for 56 of the 58 of those that had both."}, "notes": ["The anisotropy is for 0 K, and includes the dipolar energy. We haven't tested the orbital moments against measurements.", "The remaining notes are on the crystal's structure and ground state.", "r²SCAN can give a metal moments that are too large, or that the real one lacks, and can choose the wrong order."], "caution": "The crystal's structure or ground state is in some doubt; see the notes after the results.", "structure": {"origin_choice": 2, "cell": {"a": 3.882, "c": 8.372}, "sites": [["La", "2c", 0.25, 0.25, 0.3384], ["Co", "2a", 0.75, 0.25, 0], ["As", "2c", 0.25, 0.25, 0.8564], ["N", "2c", 0.25, 0.25, 0.6277]], "relaxed_in": "r²SCAN", "starting_structure": "a guess, made by putting other elements into another crystal's structure, and relaxing or resizing it with learned potentials"}, "values": {"anisotropy_constant_MJ_per_m3": -0.27, "anisotropy_energy_meV_per_magnetic_atom": -0.11, "easy_plane_at_right_angles_to": "c", "direction_is_clear_of_the_k_point_error": true, "spin_magnetisation_T": 0.11, "orbital_moments_μB": {"spins along c": {"Co": 0.03}, "spins along a": {"Co": 0.012}}}, "ground_state": {"method": "r²SCAN", "program": "dft", "energy_above_hull_meV_per_atom": 0, "magnetic_order": "ferromagnetic", "kind_of_order_is_decided_in_this_method": false}, "notes_on_the_results": {"notes": ["Spin–orbit coupling is added to the collinear state by second variation. In r²SCAN the spin moments within atomic spheres are Co 0.66 μB.", "The spins lie in the plane at right angles to c. Along c they cost 0.108 meV per magnetic atom more, so K = −0.274 MJ/m³, to within about 0.008 from the k-points and how they are summed.", "In meV per magnetic atom, the energy along a less that along c is made of −0.104 from spin–orbit coupling in second variation with smearing, +0.000 from removing the smearing and −0.004 from the dipolar fields between the atoms (without a sample's shape). Half the change in each element's spin–orbit energy is La −0.013, Co −0.121, As +0.034, N +0.000. That splits what two elements cause together equally between them, and would add up to the first part if second order were exact.", "Orbital moments are means over a site's atoms, projected on orthogonalised (Löwdin) atomic orbitals, in second variation, and positive where parallel to the atom's spin.", "The anisotropy field 2|K|/M would be 6.3 T, but no field, magnetic hardness or energy product is given as a value where μ₀M is under 0.2 T.", "The dipolar part is summed over the spin density of the run without spin–orbit coupling. It leaves out each atom's field on itself, taking an atom to be all the points that lie nearest to it.", "In its projected form, r²SCAN sees the spin density only along the direction that is being tested, so a tilt of the spins away from that direction has no exchange field.", "The finest k-mesh has 3,456 points. The directions' energies are summed on it by tetrahedra, which have no smearing but converge more slowly with the k-mesh. The density, the spin and orbital moments and the elements' shares have a Gaussian smearing of 0.1 eV. The PAW data and the cutoff, of 561 eV, are the defaults of the DFT code.", "The remaining notes are on the crystal's structure and ground state.", "The magnetic order is undecided, since the lowest states are too close to rank with confidence."]}, "run_times": {"this_property": ["r²SCAN single point (8 atoms, 432 k-points, spin-polarised): 20 s on 4 vCPUs (Intel Xeon).", "NumPy and SciPy, dipolar sum over the spin density: 4 s on 4 vCPUs (Intel Xeon).", "r²SCAN single point with force-theorem magnetic anisotropy, continued from the converged state (8 atoms, 432 k-points, 3,456-point k-mesh for the non-self-consistent bands, spin-polarised): 2.4 min on 4 vCPUs (Intel Xeon).", "Together these used 11 vCPU-minutes."]}}